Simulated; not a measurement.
{"film": "amorphous In–Sn–Zn oxide (In:Sn:Zn = 4:1:1)", "defect": "one H in an oxygen vacancy", "series": "Single H atoms in oxygen vacancies in amorphous In–Sn–Zn oxide (In:Sn:Zn = 4:1:1), from site to site", "method": "Plane-wave PAW DFT in our DFT code, at the one k-point (¼, ¼, ¼) and at the film's own fixed lattice. r²SCAN found the structures, with the middle of a smooth cutoff at 330 eV in the searches and then at 540 eV. HSE06, DD-PBE0 and HISS are single points at those structures, at 510 eV. DD-PBE0 has 1/ε∞ = 0.248 of exact exchange, by the film's calculated ε∞, and HISS is a double range-separated hybrid. An even number of electrons was relaxed without spin, and then tested for a lower magnetic state in r²SCAN, but in the hybrids only at saddles with a narrow gap. \"HSE06, relaxed\" is no single point, but has each structure converged again in HSE06. At each charge DFT relaxed starting structures about the site, and for a full shell that stayed there a learned potential proposed more. The lowest form at the site was taken, which needn't be the lowest in the cell. Where hops were searched, it then settled, step by step, into any lower minimum that it reaches with its electrons kept, either over less than 0.2 eV or, if that minimum is no hop away, by a way no higher than its lowest hop. Values are for the settled form unless they say otherwise. Only forms with the H on metal were searched, and a hydroxyl beside trapped electrons may lie lower, as one did by 1.1 eV in r²SCAN in a cell of amorphous SnO₂. Further electrons count as the defect's if a metal within 4.2 Å of the H has a good share of them, so their trap may be a new bond beside it. Some starts at −1 moved metals, an O or the H by 1 to 3 Å to make room for one, and how fast such a form arises is unknown. The learned potential followed up only the first round of those starts, and only where that gave a new or lower form. A hop moves an O or H by over 1.5 Å to another site, or changes what an H is bonded to. It keeps any trapped electrons at every minimum and saddle on its way, and in r²SCAN has a barrier back of at least 0.15 eV. Its barrier is r²SCAN's highest saddle over the start, with no zero-point energy or correction for images. Where it has several, those within 0.1 eV of that one were tested too, and some lower ones, as where its prefactor is large. Its rate adds the waiting time over any of them that lengthens the wait by a quarter or more in some method. An untested one may still be the slowest. A rate is along that one way, and counts no time in any minimum but the start. A hop's end may fall further. A single hop may be undone, so these aren't the activation energies of diffusion. Climbing-image nudged elastic bands (NEBs) ran towards the likeliest neighbouring minima. A saddle was sought at each hump, and any that converged was relaxed down both sides, until saddles, or NEBs with no hump, joined the two ends, or a few rounds had run. The lowest hops found are given, with each sort of end in turn. Rates are from harmonic transition-state theory with quantum modes and no thermal expansion, times Skodje and Truhlar's tunnelling factor for a parabolic barrier. A prefactor is one saddle's rate divided by exp(−barrier/kT), so it includes the zero-point energy, which the barrier leaves out. Every method's rate has r²SCAN's prefactor, in which any other mode within 15 cm⁻¹ of zero counts as 15. The modes are the whole cell's, at the lower cutoff. Structures and charges are r²SCAN's. A metal counts as bonded to O and to H within 2.65 and 2.45 Å for In, 2.6 and 2.35 Å for Sn and 2.5 and 2.25 Å for Zn. A bond to O is broken or made if it passes that by 0.15 Å on both sides. Coordinates are in Å from the O, the vacant site, the H or the middle of two H.", "film's_making": "The film is modelled by 6 cubic and periodic cells of 150 atoms, with no surface and no hydrogen of their own. They're fully oxidised (In at +3, Sn at +4, Zn at +2), so no cation dopes them, and they have no carriers. A learned potential cooled each from a melt, at 30 K/ps from 1,900 to 700 K, at no pressure. Its cations began mixed at random, and cells so small can't show whether they would separate. r²SCAN relaxed the cells to zero pressure, though a cube keeps a shear stress, mostly of 1 to 2 GPa, and aged them: it put a vacancy (neutral, and +2) or a proton at each O, or a hydride beside each metal atom, relaxed, undid that and relaxed again, and kept forms that were over 0.04 eV lower with no O–O or metal–metal bond. A wider search can still find lower ones. A sputtered or ALD film isn't made so, and its structure may differ.", "known_errors": "A random sample of defects was repeated, across some tens of amorphous oxides of In or Sn with various other cations. At the same structures, 55 r²SCAN barriers differed in VASP by 0.04 eV (root mean square; 5% of their mean). Against the RPA at the same structures, 227 barriers differed by 14% of their mean in r²SCAN, 8% in HSE06, 7% in DD-PBE0 and 18% in HISS (root mean squares). On average r²SCAN's were 7% lower, and HISS's 7% higher. The following tests are of the same methods in amorphous In–Ga–Zn oxides, and not in this film. At 34 sites r²SCAN's search was repeated with twice the effort and another seed. Of their 50 lowest barriers, 37 stayed within 0.05 eV. The rest moved by a median of 24%, and three several-fold, mostly as the defect began in another form. At the full cutoff and with opposite finite differences, 12 hops' r²SCAN prefactors moved by 0.08 of a decade (root mean square; 20%), but the harmonic approximation itself wasn't tested. Converged again in cells eight times as large, in r²SCAN at the lower cutoff, 61 barriers moved by 0.10 eV (root mean square; 12% of their mean), and most where the defect rearranges the film widely. Nine more had saddles whose filled level lay over r²SCAN's conduction edge or within 0.3 eV of it, and at least four of those ionised. Even with their electrons kept at the defect, the nine fell by 25% on average (17% in HSE06 at those structures), and two by over 75%.", "lab_check": "Nothing that this method gives for defects in this film has been checked against measurements. Against six measured amorphous oxides with Sn or Mg, HSE06's gaps were on average 31% too narrow, and HISS's and DD-PBE0's 12 and 15% off (root mean squares). What follows is of the same method in oxides of In, Ga and Zn alone. We found no measured barrier or rate that is known to be this defect's, so these values are unchecked. Models of films' anneals and transistors' drift that were built on like calculations have missed their tests against measurements.", "cell": {"atoms": "In40 Sn10 Zn10 O90", "side_Å": 12.41, "film's_density_g/cm³": 6.72}, "site": "cell 3, site 130 (In3Zn), an O that was chosen at random, apart from its cell's others", "charges": [{"charge": "+1", "start": {"vacant_O_site_in_the_perfect_film": {"its_metals_(and_how_many_O_each_has)": "Zn at 1.95 Å (5 O), In at 2.14 Å (5 O), In at 2.15 Å (5 O), In at 2.18 Å (6 O)", "Bader_charge_e": -1.27, "electron's_potential_energy_over_the_mean_at_O_eV": -0.2}, "hydrogen_is": "H on metal", "hydrogen": [{"nearest_O_Å": 2.487, "its_metals": "In at 1.83 Å (4 O), Zn at 2.19 Å (5 O), In at 2.21 Å (5 O)", "Bader_charge_e": -0.44}]}, "search": "51 relaxations at neighbouring places, 12 NEBs and 16 saddles", "ionising": "It can give electrons to the conduction band, as it becomes a hydroxyl. In r²SCAN the lowest such way found has its top 1.07 eV over the start. That is only an upper bound, and has no rate, since the band lies well over its true edge at this k-point. That way is lower than any hop that was found at this charge, so in r²SCAN it would probably ionise first.", "hops": [{"hop": "H moves among the metals", "saddles_on_the_way": 1, "H_moves_Å": [4.0], "film's_change": {"furthest_move": "In by 0.58 Å", "move_over_0.5_Å": "1 In"}, "saddle": {"its_unstable_mode_moves_most": "H", "hydrogen": [{"nearest_O_Å": 1.832, "its_metals": "In at 1.74 Å (4 O), In at 2.06 Å (5 O)", "Bader_charge_e": -0.29}], "atoms_within_3.5_Å_of_the_moving_H_xyz": "H 0.00 0.00 0.00; In -0.71 1.50 0.51; O -0.39 -1.16 -1.36; In 1.90 0.18 -0.77; Zn -2.10 -1.21 -0.19; O 1.55 1.80 0.60; O 2.09 -1.04 1.03; O -2.28 0.73 -1.01; O -2.00 0.46 1.75; In -0.93 0.39 -2.65; O -1.13 -2.48 1.06; O 1.27 1.35 -2.51; Zn 2.49 0.63 1.96; In 0.77 -2.44 2.03; In 0.81 -2.44 -2.31", "imaginary_wavenumber_cm⁻¹": 167}, "end": {"hydrogen_is": "H on metal", "hydrogen": [{"nearest_O_Å": 2.347, "its_metals": "Zn at 1.85 Å (4 O), In at 1.85 Å (5 O)", "Bader_charge_e": -0.42}]}, "end_over_the_start_eV": {"r²SCAN": 1.18, "HSE06": 1.24, "DD-PBE0": 1.24, "HISS": 1.33, "HSE06, relaxed": 1.23}, "barrier_eV": {"r²SCAN": 1.75, "HSE06": 1.69, "DD-PBE0": 1.7, "HISS": 1.71, "HSE06, relaxed": 1.68}, "barrier's_range_across_methods": {"eV": 0.07, "percent_of_their_mean": 4}, "zero-point_change_eV": 0.01, "rates": {"100 °C": {"prefactor_THz": 6.0, "log10_of_the_rate_per_second": {"r²SCAN": -10.9, "HSE06": -10.0, "DD-PBE0": -10.2, "HISS": -10.4, "HSE06, relaxed": -9.9}, "range_in_decades": 1.0, "H's_rate_over_D's": 1.1}, "250 °C": {"prefactor_THz": 7.1, "log10_of_the_rate_per_second": {"r²SCAN": -4.0, "HSE06": -3.4, "DD-PBE0": -3.5, "HISS": -3.7, "HSE06, relaxed": -3.3}, "range_in_decades": 0.7, "H's_rate_over_D's": 1.1}, "400 °C": {"prefactor_THz": 7.6, "log10_of_the_rate_per_second": {"r²SCAN": -0.2, "HSE06": 0.2, "DD-PBE0": 0.2, "HISS": 0.1, "HSE06, relaxed": 0.3}, "range_in_decades": 0.6, "H's_rate_over_D's": 1.1}}}]}], "note_on_the_runs": "A run of rough relaxations has up to four, with the time of all and the steps of the longest.", "run_times": ["rough r²SCAN relaxations of a search, in our DFT code, 18 runs (150 atoms): 472 to 1,868 s each on 4 vCPUs (AMD EPYC, Intel Xeon).", "rough r²SCAN bands, with their saddles and descents, in our DFT code, 12 runs (150 atoms): 148 to 4,764 s each on 4 vCPUs (AMD EPYC, Intel Xeon).", "r²SCAN saddle search and single point, in our DFT code, 2 runs (150 atoms): 170 to 194 s each on 8 vCPUs (AMD EPYC).", "single points in HSE06, DD-PBE0, HISS, with the search for lower states, in our DFT code, 2 runs (150 atoms): 39 to 114 s each on one H100.", "HSE06 saddle search and single point, in our DFT code (150 atoms): 31 s on one H100.", "r²SCAN relaxation and single point, in our DFT code (150 atoms): 275 s on 8 vCPUs (Intel Xeon).", "HSE06 relaxation and single point, in our DFT code (150 atoms): 21 s on one H100.", "the whole cell's rough r²SCAN force constants, by finite differences, in our DFT code, 2 runs (150 atoms): 137 to 163 s each on one H100."]}